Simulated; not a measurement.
{"property": "segregation of a dopant, solute or vacancy to a planar fault", "host": "SiC", "host_structure": "zinc-blende", "fault": "coherent twin boundary on (1 1 1)", "guest": "interstitial Cu, at a charge of +1", "series": ["Interstitials at the coherent twin boundary on (1 1 1) in zinc-blende SiC"], "definition": "A segregation energy is that of the cell with the guest at a site, less that with it at the reference, 7.2 Å from the fault's middle. A negative one means that the fault binds the guest. The twin is a rotated one, which keeps the crystal's polarity. The cell has a uniform background of opposite charge, and no free carriers. The record is for this charge alone, which needn't be the stable one. The fault is polar: in r²SCAN an electron's potential energy steps by +0.128 eV across it, as the height rises towards the cation face. So a positive guest lies 0.128 eV higher anywhere below the fault, until free carriers screen the step. Its energies are shifted to count from the crystal on the other side, with the repeated cell's own field taken out. Every method takes r²SCAN's step, so they agree more than they otherwise would.", "method": "r²SCAN, with plane waves and PAW, in a fixed periodic cell of 336 sites, in which the faults lie 18 Å apart and the guest 10.7 Å from its images. The learned potential PET-MAD, which knows no charge, relaxed 36 starts, in the empty spheres and bonds near the fault and far from it. r²SCAN relaxed every atom from 19 starts, among them the potential's lowest forms, shaken and without symmetry. The plane waves faded out smoothly about a cutoff of 450 eV, with Gaussian smearing of 0.01 eV, and energies are taken to zero width. The k-mesh was 2×2×1, shifted off Γ. The DFT code's search for lower electronic states ran on each final structure, and included magnetic ones. HSE06 and PBEsol repeated the main sites as single points on r²SCAN's structures, at 390 and 390 eV. The structures were scaled by 1.000 for PBEsol, which brings the pure host to that functional's own volume. There is no spin–orbit coupling, and no vibration or temperature. Neighbours are listed out to 2.30 Å, or to 1.22 times the nearest one's distance if that is more.", "known_errors": "No segregation energy has been checked against a measurement. Wider or longer cells moved ten guests' energies by 0.003 eV (3%) on average, and at most by 0.019. A search with about three times the starts, and harder shakes, changed one of 32 cases drawn at random by over 0.01 eV: an interstitial H, by 0.08. None of those guests had a lone pair.", "segregation_energy_on_the_lowest_site_found_in_the_fault's_own_layers_eV": {"r2SCAN": 0.123, "HSE06": 0.124, "PBEsol": 0.128}, "agreement": "The methods agree on the sign. They span 0.005, or 4% of their mean size.", "lowest_site_near_the_fault": {"height_ang": 2.85, "segregation_energy_eV": {"r2SCAN": 0.025, "HSE06": 0.02, "PBEsol": 0.028}}, "sites": [{"height_ang": 0.36, "segregation_energy_eV": {"r2SCAN": 0.41}, "r2SCAN": {"neighbours_ang": "3 C at 1.951, 3 Si at 2.282, 3 Si at 2.311", "bader_charge_e": 0.34, "gap_on_a_mesh_that_misses_the_band_edges_eV": 1.94}}, {"height_ang": -2.22, "segregation_energy_eV": {"r2SCAN": 0.123, "HSE06": 0.124, "PBEsol": 0.128}, "r2SCAN": {"neighbours_ang": "4 C at 1.968, 3 Si at 2.297, 3 Si at 2.310", "bader_charge_e": 0.32, "gap_on_a_mesh_that_misses_the_band_edges_eV": 1.95}}, {"height_ang": 2.25, "segregation_energy_eV": {"r2SCAN": 1.66}, "r2SCAN": {"neighbours_ang": "1 Si at 2.065, 3 Si at 2.091, 3 C at 2.193, 3 C at 2.241", "bader_charge_e": 0.16, "gap_on_a_mesh_that_misses_the_band_edges_eV": 1.97}}, {"height_ang": -2.81, "segregation_energy_eV": {"r2SCAN": 1.724}, "r2SCAN": {"neighbours_ang": "1 Si at 2.079, 3 Si at 2.088, 3 C at 2.203, 3 C at 2.230", "bader_charge_e": 0.16, "gap_on_a_mesh_that_misses_the_band_edges_eV": 1.87}}, {"height_ang": 2.85, "segregation_energy_eV": {"r2SCAN": 0.025, "HSE06": 0.02, "PBEsol": 0.028}, "r2SCAN": {"neighbours_ang": "3 C at 1.963, 1 C at 1.979, 3 Si at 2.294, 3 Si at 2.309", "bader_charge_e": 0.32, "gap_on_a_mesh_that_misses_the_band_edges_eV": 1.98}}, {"height_ang": -4.73, "segregation_energy_eV": {"r2SCAN": 0.131}, "r2SCAN": {"neighbours_ang": "4 C at 1.968, 3 Si at 2.298, 3 Si at 2.306", "bader_charge_e": 0.32, "gap_on_a_mesh_that_misses_the_band_edges_eV": 1.93}}, {"height_ang": 4.75, "segregation_energy_eV": {"r2SCAN": 1.613}, "r2SCAN": {"neighbours_ang": "1 Si at 2.074, 3 Si at 2.089, 3 C at 2.201, 3 C at 2.234", "bader_charge_e": 0.16, "gap_on_a_mesh_that_misses_the_band_edges_eV": 1.87}}, {"height_ang": -7.24, "role": "the reference", "stands_at_eV": 0.128, "r2SCAN": {"neighbours_ang": "4 C at 1.968, 3 Si at 2.300, 3 Si at 2.305", "bader_charge_e": 0.32, "gap_on_a_mesh_that_misses_the_band_edges_eV": 1.9}}, {"height_ang": -7.84, "segregation_energy_eV": {"r2SCAN": 1.746}, "r2SCAN": {"neighbours_ang": "1 Si at 2.076, 3 Si at 2.088, 3 C at 2.204, 3 C at 2.231", "bader_charge_e": 0.16, "gap_on_a_mesh_that_misses_the_band_edges_eV": 1.81}}, {"height_ang": 7.86, "segregation_energy_eV": {"r2SCAN": 0.0}, "r2SCAN": {"neighbours_ang": "4 C at 1.968, 3 Si at 2.300, 3 Si at 2.305", "bader_charge_e": 0.32, "gap_on_a_mesh_that_misses_the_band_edges_eV": 1.9}}], "clean_fault_r2SCAN": {"energy_mJ_per_m2": -2.4, "expansion_along_the_normal_ang": 0.007, "volume_for_each_site_ang3": 10.34}, "perfect_crystal_r2SCAN": {"space_group": "F-43m (216)", "unstrained_cell_to_which_the_indices_refer": {"a_ang": 4.356, "b_ang": 4.356, "c_ang": 4.356, "alpha": 90.0, "beta": 90.0, "gamma": 90.0}, "bulk_modulus_at_fixed_shape_and_sites_GPa": 227, "unstrained_gap_eV": 1.72}, "structures_r2SCAN": {"about": "The atoms are those nearest the guest, in Å from it, with z along the fault's normal.", "cell_ang": [[9.241, -5.336, 0.0], [0.0, 10.671, 0.0], [0.0, 0.0, 35.227]], "at_a_height_of_-2.22_ang": ["Cu 0.000 0.000 0.000", "C 0.000 0.000 -1.966", "C -1.604 0.926 0.669", "C 0.000 -1.852 0.669", "C 1.603 0.926 0.669", "Si -1.625 0.938 -1.325", "Si 0.000 -1.876 -1.325", "Si 1.625 0.938 -1.325", "Si -1.623 -0.937 1.351", "Si 0.000 1.873 1.351", "Si 1.622 -0.937 1.351"], "at_the_reference": ["Cu 0.000 0.000 0.000", "C -1.604 -0.926 0.664", "C 0.000 0.000 -1.968", "C 0.000 1.852 0.664", "C 1.604 -0.926 0.664", "Si -1.625 -0.938 -1.329", "Si 0.000 1.877 -1.329", "Si 1.625 -0.938 -1.329", "Si 1.624 0.937 1.341", "Si 0.000 -1.875 1.341", "Si -1.624 0.937 1.341"]}, "run_times": ["r²SCAN relaxation of the perfect crystal, in the DFT code (2 atoms): 8 s on 8 vCPUs (AMD EPYC).", "r²SCAN relaxation of a fault, with single points of it and of the perfect crystal, in the DFT code, 2 runs (28 to 56 atoms): 40 to 128 s each on 16 vCPUs (AMD EPYC).", "a search of a guest's sites and forms on the learned potential PET-MAD (336 atoms): 591 s on 16 vCPUs (AMD EPYC).", "r²SCAN runs of the wide cell without a guest, in the DFT code, 2 runs (336 atoms): 45 to 84 s each on 16 vCPUs (AMD EPYC, Intel Xeon).", "r²SCAN relaxation and single point of a guest at one site, in the DFT code, 19 runs (337 atoms): 405 to 1,989 s each on 16 vCPUs (AMD EPYC, Intel Xeon).", "HSE06 single points on r²SCAN's structures, in the DFT code (337 atoms): 1,711 s on 32 vCPUs (AMD EPYC).", "PBEsol search for the perfect crystal's volume, in the DFT code (2 atoms): 3 s on 8 vCPUs (AMD EPYC).", "PBEsol single points on r²SCAN's structures, in the DFT code, 3 runs (337 atoms): 164 to 350 s each on 16 vCPUs (AMD EPYC, Intel Xeon, Intel Xeon 6975P-C)."]}